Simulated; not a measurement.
{"formula": "KCm(NH2)4", "space_group": "C2/c", "property": "effective masses", "method": {"name": "r²SCAN without spin–orbit coupling or phonons, as the bare bands' conductivity masses, averaged over each edge's carriers at 300 K", "program": "The DFT code and BoltzTraP2 26.3.1"}, "notes": ["A carrier's mass is the harmonic mean over directions.", "The distance to the next band is the least at one k-point, among the states within 0.1 eV of the edge.", "The moments are held in their order, which a real crystal may have lost at 300 K. Another order, even of nearly the same energy, can halve or double a heavy mass.", "In reality an actinide's 5f bands are much changed by spin–orbit coupling and by correlation, which are left out, so the figures for any edge that is made of them are only a rough guide.", "Coordinates of k are in the reciprocal axes of the conventional cell.", "The remaining notes are on the crystal's structure and ground state.", "Nearly all the compounds of Cm from which the hull is built are copies of like elements' compounds, so a missing competing phase is likelier than usual.", "The gap in r²SCAN is typically 20 to 30% too narrow, by our tests.", "With spin–orbit coupling a gap in r²SCAN is usually too narrow, so it needn't be nearer the real one than the gap without.", "r²SCAN can choose the wrong magnetic order, or give one to a crystal that really has none."], "caution": "Some of these results are doubtful; see the notes after them.", "values": {"electron_mass_mₑ": 0.47, "electron_masses_by_direction_mₑ": {"along b": 0.44, "at 2° from a": 0.47, "at 2° from the normal to the ab plane": 0.49}, "electron_density_of_states_mass_mₑ": 0.46, "effective_density_of_conduction_states_at_300_K_per_cm3": 7.8e+18, "conduction_bottom_at": "Γ", "distance_to_the_next_conduction_band_of_its_spin_eV": 1.14, "hole_mass_mₑ": 8.3, "hole_masses_by_direction_mₑ": {"at 10° from a": 4.7, "along b": 11, "at 10° from the normal to the ab plane": 19}, "hole_density_of_states_mass_mₑ": 10, "effective_density_of_valence_states_at_300_K_per_cm3": 8.3e+20, "valence_top_at": "near k = (0.4, 0, 0.16)", "distance_to_the_next_valence_band_of_its_spin_eV": 0.06}, "structure": {"cell": {"a": 7.331, "b": 16.832, "c": 6.042, "beta": 120.74}, "sites": [["K", "4e", 0, 0.1941, 0.25], ["Cm", "4e", 0, 0.431, 0.25], ["N", "8f", 0.2163, 0.3311, 0.2061], ["N", "8f", 0.2195, 0.453, 0.718], ["H", "8f", 0.1317, 0.0234, 0.1982], ["H", "8f", 0.1358, 0.1533, 0.755], ["H", "8f", 0.1537, 0.3034, 0.0317], ["H", "8f", 0.2211, 0.4166, 0.8543]], "relaxed_in": "r²SCAN", "starting_structure": "a guess, made by putting other elements into another crystal's structure, with its cell estimated from like compounds, by learned potentials and a fit to DFT's volumes"}, "ground_state": {"method": "r²SCAN", "program": "dft", "energy_above_hull_meV_per_atom": 0, "magnetic_order": "antiferromagnetic"}, "notes_on_the_results": {"on_the_method": {"known_error": "We have no test on magnets or on bands as narrow as its holes', whose masses depend strongly on the functional, and whose real carriers often hop as small polarons."}}, "run_times": {"this_property": ["r²SCAN single point with band energies, 6 runs (28 atoms, 120 k-points, spin-polarised): from 64 s (bands at 1 k-point) to 3.2 min (bands at 320 k-points) on 16 vCPUs (Intel Xeon), summing to 13 min.", "BoltzTraP2, band interpolation and Boltzmann transport (28 atoms, 10 bands, 429 irreducible k-points): 5 s on 4 vCPUs (Intel Xeon).", "Together these used 3.4 vCPU-hours."]}}